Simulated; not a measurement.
{"material": "I-42d ZnSnAs₂(110) on F-43m CdS(110)", "family": "junctions of semiconductors and insulators", "design": {"substrate": "CdS F-43m", "film": "ZnSnAs2", "fit": 1}, "method": "One abrupt interface between two stoichiometric slabs in vacuum, at 0 K, with the film strained to the substrate. Indices are on the axes of each space group's standard setting. Each crystal was relaxed beforehand in r²SCAN+rVV10 in VASP. The learned potential PET-MAD ranked its faces and endings, and with D3 chose the arrangement, and but for magnetic metals and some other magnets set the film's thinning and inner displacements and each slab's far face, which DFT holds as they are. r²SCAN+rVV10 in our DFT code (PAW, 480 eV, dipole correction) relaxed up to 6 Å on each side of the interface, and the same atoms of each slab alone, for up to three pairs of endings. The values are those of the pair with the highest work of separation less the cost of its two cuts, which is the potential's less what the bare slabs gain in DFT. Band edges are those of the unstrained bulk crystals in HSE06, plus any spin–orbit shift from r²SCAN in VASP, lined up by the atoms' potentials in each slab's middle, and followed to the interface along any field there.", "check_against_measurements": {"summary": "The valence offsets were compared with published measurements on 103 pairs, whatever face was measured, and the conduction offsets on 40, many of them derived from measured gaps. They were 0.91 and 0.93 eV off (root mean square). Half of the valence offsets were within 0.38 eV, but 19 missed by over 1 eV, and the worst by 3.9 eV. Sorted afterwards, those with a face that is said to be made neutral by a partly filled plane, or with a warning of a field, did no better than predicting no change, and those with a gap of over 6 eV were about 1.2 eV off. The work and the dipole are unchecked. About a fifth of the library was added after this comparison: most of its magnets, ordered alloys and semimetals, every crystal of over 24 atoms, and those with Pr, Nd or a noble gas.", "properties": {"valence offset": {"bar": "missed, with a mean error in a change of 0.92 eV, against a bar of 0.35 and 1.76 for predicting no change", "least_change_taken_as_resolved": "0.95 eV"}, "conduction offset": {"bar": "missed, with a mean error in a change of 0.70 eV, against a bar of 0.35 and 1.42 for predicting no change", "least_change_taken_as_resolved": "0.95 eV"}}}, "known_limit": "Our DFT code often warns that a k-mesh, which is shifted off Γ, lacks the crystal's symmetry. For 107 bulk crystals with that warning, the HSE06 gaps were within 0.1 eV of VASP's. Its effect on the slabs is untested.", "warnings": ["Nothing tests how far the two crystals would react in time, or whether this interface could be grown. Other faces, endings or oxygen contents can give very different values."], "substrate": {"formula": "CdS", "space_group": "F-43m", "lattice_lengths_A": [5.862, 5.862, 5.862], "face": "(110)", "cells_in_the_ending": 1, "outer_planes_before_relaxing": "CdS, CdS at 2.1 Å", "on_the_relaxed_bare_face": "each element's outermost atom lies at a depth of 0.0 Å for S and 0.7 Å for Cd", "hse06_gap_eV": 2.11, "r2scan_rvv10_gap_without_spin_orbit_coupling_eV": 1.5, "spin_orbit_coupling_included": true, "bare_ionisation_energy_eV": 6.69, "bare_electron_affinity_eV": 4.58}, "film": {"formula": "ZnSnAs2", "space_group": "I-42d", "lattice_lengths_A": [5.851, 5.851, 11.709], "face": "(110)", "cells_in_the_ending": 1, "outer_planes_before_relaxing": "ZnSnAs₂, ZnSnAs₂ at 2.2 Å", "on_the_relaxed_bare_face": "each element's outermost atom lies at a depth of 0.0 Å for As, 0.7 Å for Sn and 0.8 Å for Zn", "note": "The lattice lengths are the unstrained crystal's, and the bare levels the strained film's.", "hse06_gap_eV": 0.64, "r2scan_rvv10_gap_without_spin_orbit_coupling_eV": 0.35, "spin_orbit_coupling_included": true, "bare_ionisation_energy_eV": 5.13, "bare_electron_affinity_eV": 4.49}, "fit": "1 cell of ZnSnAs₂(110) on 2 of CdS(110), with [1-11] along [1-1-2], in 48.6 Å² and 88 atoms; the film is strained by +0.2% and +0.1% in the plane and −0.1% along its normal", "values": {"valence_offset_eV": 1.43, "conduction_offset_eV": -0.04, "work_of_separation_J_per_m2": 1.3, "shortest_distance_across_A": 2.35, "interface_dipole_eV": -0.13, "alignment": "between types I and II, as the two conduction edges are nearly level"}, "standard_errors": {}, "definitions": {"valence_offset_eV": "The film's valence edge less the substrate's.", "conduction_offset_eV": "The film's conduction edge less the substrate's.", "work_of_separation_J_per_m2": "The energy to part the interface into two relaxed slabs, with the film still strained.", "shortest_distance_across_A": "The shortest distance between an atom of the substrate and one of the film.", "interface_dipole_eV": "How far joining raises the film's levels against the substrate's, from where a common vacuum level puts them."}, "search": ["the learned potential PET-MAD, with D3's dispersion, relaxed 32 placings, and has a work of separation of 1.31 J/m² for this one", "CdS ends, before relaxing and in one cell of its face, in CdS, CdS at 2.1 Å", "ZnSnAs₂ ends, before relaxing and in one cell of its face, in ZnSnAs₂, ZnSnAs₂ at 2.2 Å"], "other_endings": [], "bonding": "shortest distance across 2.35 Å (Zn–S, the film's atom first); contacts within 1.17 times their covalent radii and 0.7 Å of both atoms' shortest: Zn–S 2.1 per nm² at 2.35 Å, Sn–S 2.1 per nm² at 2.52 Å, As–Cd 4.1 per nm² at 2.58–2.62 Å", "structure": {"cell_A": [[4.145, 5.862, 0.0], [-4.145, 5.862, 0.0], [0.0, 0.0, 57.6]], "symbols": "Cd S Cd S Cd S Cd S Cd S Cd S Cd S Cd S Cd S Cd S Cd S Cd S Cd S Cd S Cd S Cd S Cd S Cd S Cd S Cd S Cd S Cd S As Zn Sn As As Zn Sn As As Zn Sn As As Zn Sn As As Zn Sn As As Zn Sn As As Zn Sn As As Zn Sn As As Zn Sn As As Zn Sn As As Zn Sn As", "substrate_atoms": 44, "positions_from_the_learned_potential_A": [[0.01, 0.44, 7.56], [-2.06, 7.45, 6.91], [2.08, 2.96, 9.01], [0.01, 4.42, 9.18], [0.0, 0.05, 11.25], [-2.07, 7.37, 11.15], [2.07, 2.93, 13.26], [-0.0, 4.4, 13.26], [0.0, 0.0, 15.33], [-2.07, 7.33, 15.33], [2.07, 2.93, 17.4], [-0.0, 4.4, 17.4], [0.0, 0.0, 19.47], [-2.07, 7.33, 19.47], [2.07, 2.93, 21.55], [-0.0, 4.4, 21.55], [0.01, 0.02, 23.58], [-2.07, 7.34, 23.62], [-2.06, 8.8, 25.69], [0.01, 4.41, 25.66], [0.06, 11.6, 27.81], [-2.08, 7.32, 27.77], [0.01, 6.3, 7.56], [2.08, 7.45, 6.91], [-2.07, 2.96, 9.01], [0.01, 10.28, 9.18], [0.0, 5.91, 11.25], [2.08, 7.37, 11.15], [-2.07, 2.93, 13.26], [-0.0, 10.26, 13.26], [0.0, 5.86, 15.33], [2.07, 7.33, 15.33], [-2.07, 2.93, 17.4], [-0.0, 10.26, 17.4], [0.0, 5.86, 19.47], [2.07, 7.33, 19.47], [-2.07, 2.93, 21.55], [-0.0, 10.26, 21.55], [-0.0, 5.88, 23.59], [2.07, 7.33, 23.63], [-2.07, 2.97, 25.66], [0.0, 10.27, 25.65], [-0.05, 5.81, 27.77], [2.09, 7.3, 27.75], [-0.06, 4.28, 50.63], [-2.13, 3.06, 49.97], [2.16, 3.07, 50.0], [0.09, 10.19, 50.69], [2.2, 7.04, 48.45], [0.0, 11.36, 48.51], [-0.0, 5.62, 48.38], [-2.21, 7.03, 48.25], [-0.08, 10.0, 46.42], [-2.07, 8.54, 46.28], [2.09, 8.53, 46.3], [0.11, 4.14, 46.19], [-1.97, 7.06, 44.34], [0.0, 5.59, 44.24], [0.01, 11.46, 44.24], [1.98, 7.05, 44.14], [-0.09, 4.12, 42.27], [2.07, 8.53, 42.18], [-2.07, 8.53, 42.17], [0.1, 9.99, 42.08], [2.18, 7.06, 40.2], [0.0, 11.45, 40.1], [0.01, 5.6, 40.11], [-2.17, 7.05, 40.01], [-0.09, 9.99, 38.13], [-2.07, 8.53, 38.04], [2.08, 8.53, 38.03], [0.1, 4.13, 37.94], [-1.97, 7.06, 36.07], [0.0, 5.59, 35.97], [0.01, 11.46, 35.97], [1.98, 7.05, 35.87], [-0.1, 4.12, 34.02], [2.08, 8.52, 33.91], [-2.06, 8.52, 33.89], [0.11, 9.99, 33.82], [2.19, 7.05, 31.94], [0.01, 11.42, 31.84], [0.0, 5.61, 31.88], [-2.18, 7.04, 31.73], [-0.13, 10.05, 29.86], [-2.0, 8.52, 29.77], [2.02, 8.65, 29.87], [0.13, 4.11, 29.76]], "relaxed_positions_A": [[0.01, 0.44, 7.56], [-2.06, 7.45, 6.91], [2.08, 2.96, 9.01], [0.01, 4.42, 9.18], [0.0, 0.05, 11.25], [-2.07, 7.37, 11.15], [2.07, 2.93, 13.26], [0.0, 4.4, 13.26], [0.0, 0.0, 15.33], [-2.07, 7.33, 15.33], [2.07, 2.93, 17.4], [0.0, 4.4, 17.4], [0.0, 0.0, 19.47], [-2.07, 7.33, 19.47], [2.07, 2.93, 21.55], [0.0, 4.4, 21.55], [0.01, 0.02, 23.6], [-2.07, 7.34, 23.62], [-2.06, 8.8, 25.7], [0.01, 4.41, 25.66], [0.07, 11.62, 27.81], [-2.08, 7.32, 27.76], [0.01, 6.3, 7.56], [2.08, 7.45, 6.91], [-2.07, 2.96, 9.01], [0.01, 10.28, 9.18], [0.0, 5.91, 11.25], [2.08, 7.37, 11.15], [-2.07, 2.93, 13.26], [0.0, 10.26, 13.26], [0.0, 5.86, 15.33], [2.07, 7.33, 15.33], [-2.07, 2.93, 17.4], [0.0, 10.26, 17.4], [0.0, 5.86, 19.47], [2.07, 7.33, 19.47], [-2.07, 2.93, 21.55], [0.0, 10.26, 21.55], [-0.0, 5.88, 23.6], [2.07, 7.34, 23.62], [-2.07, 2.97, 25.67], [-0.0, 10.27, 25.64], [-0.06, 5.81, 27.78], [2.09, 7.29, 27.75], [-0.06, 4.27, 50.64], [-2.13, 3.05, 49.98], [2.16, 3.06, 50.01], [0.09, 10.18, 50.69], [2.2, 7.03, 48.46], [0.0, 11.36, 48.52], [-0.0, 5.61, 48.39], [-2.21, 7.03, 48.26], [-0.08, 9.99, 46.43], [-2.07, 8.53, 46.29], [2.09, 8.52, 46.31], [0.11, 4.13, 46.2], [-1.96, 7.06, 44.35], [0.0, 5.58, 44.24], [0.01, 11.45, 44.25], [1.98, 7.05, 44.15], [-0.09, 4.11, 42.28], [2.08, 8.52, 42.18], [-2.06, 8.52, 42.18], [0.11, 9.99, 42.08], [2.18, 7.06, 40.21], [0.0, 11.45, 40.11], [0.01, 5.59, 40.11], [-2.17, 7.05, 40.02], [-0.09, 9.98, 38.14], [-2.07, 8.52, 38.05], [2.08, 8.52, 38.04], [0.11, 4.12, 37.95], [-1.96, 7.06, 36.08], [0.0, 5.58, 35.97], [0.01, 11.45, 35.98], [1.98, 7.05, 35.88], [-0.09, 4.11, 34.02], [2.08, 8.51, 33.91], [-2.06, 8.52, 33.9], [0.11, 9.98, 33.83], [2.19, 7.04, 31.93], [0.01, 11.41, 31.85], [0.0, 5.6, 31.89], [-2.18, 7.03, 31.74], [-0.13, 10.05, 29.85], [-2.0, 8.51, 29.79], [2.02, 8.64, 29.88], [0.13, 4.1, 29.75]], "largest_force_eV_per_A": 0.028}, "run_times": ["structure search with the learned potential PET-MAD and D3 (88 atoms): 171 s on 16 vCPUs (AMD EPYC).", "r²SCAN+rVV10 potentials and edges of a bulk crystal in our DFT code, 2 runs (2 to 8 atoms): 6 to 13 s each on 16 vCPUs (AMD EPYC, Intel Xeon).", "HSE06 band edges of a bulk crystal in our DFT code, 2 runs (2 to 8 atoms): 7 to 9 s each on 16 vCPUs (AMD EPYC, Intel Xeon).", "r²SCAN+rVV10 relaxation of a slab in our DFT code, 3 runs (44 to 88 atoms): 31 to 212 s each on 16 vCPUs (AMD EPYC).", "r²SCAN+rVV10 single point of a slab in our DFT code, 3 runs (44 to 88 atoms): 29 to 291 s each on 16 vCPUs (AMD EPYC, Intel Xeon)."]}